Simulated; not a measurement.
{"formula": "Y7Ga3N2", "space_group": "Cmmm", "property": "Bader charges", "method": {"name": "r²SCAN, with Bader's analysis of the density", "program": "our DFT code", "known_error": "In our tests on over 100 crystals, our DFT code's and VASP's mean charges of an element differed by 0.01 e in the median, and by about 0.3 e at most, in perchlorates, where our DFT code's match a calculation with all the electrons."}, "notes": ["Sites are numbered by element in the order of the structure's list, and are given only where an element's atoms differ by 0.05 e or more.", "A Bader charge is not an oxidation state: in a salt it's usually smaller, and in an alloy it also counts how the atoms share the space.", "Our own script averages the atoms' charges, and gives any maximum of the density on a bond between two like atoms of a non-metal or metalloid to those atoms.", "Electrons between the atoms, as in an electride, count as an atom's unless the density has a maximum there."], "structure": {"cell": {"a": 4.761, "b": 23.852, "c": 4.621}, "sites": [["Y", "2a", 0, 0, 0], ["Y", "4i", 0, 0.2017, 0], ["Y", "4i", 0, 0.3962, 0], ["Y", "4j", 0, 0.0973, 0.5], ["Ga", "2c", 0.5, 0, 0.5], ["Ga", "4j", 0, 0.3104, 0.5], ["N", "4i", 0, 0.1, 0]], "relaxed_in": "r²SCAN", "starting_structure": "a guess, made by putting other elements into a known structure and scaling its cell"}, "values": {"mean_charges_e": {"Y": 1.49, "Ga": -2.11, "N": -2.06}, "charges_of_unlike_sites_e": {"Y1": 1.51, "Y2": 1.45, "Y3": 1.51, "Y4": 1.51, "Ga1": -2.32, "Ga2": -2.01}, "mean_basin_volumes_Å3": {"Y": 17.3, "Ga": 37.2, "N": 15.0}}, "ground_state": {"method": "r²SCAN", "program": "our DFT code", "energy_above_hull_meV_per_atom": 77, "magnetic_order": "none"}, "run_times": {"this_property": ["Our DFT code, r²SCAN single point with Bader charges (12 atoms, 432 k-points): 11 s on 16 vCPUs (AMD EPYC)."]}}